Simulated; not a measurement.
{"property": "ideal shear strength", "host": "BN", "host_structure": "layered hexagonal", "load": "shear on (0 0 0 1) along [2 -1 -1 0]", "series": ["Ideal strengths of layered hexagonal BN", "The ideal strength of layered hexagonal crystals in shear on (0 0 0 1) along [2 -1 -1 0]"], "definition": "The crystal's (0 0 0 1) planes, whose normal is z, are sheared evenly towards [2 -1 -1 0], which is x, with its atoms and the other five stresses relaxed. The ideal strength is the first peak of the true stress against the engineering strain, along a path that keeps the cell's periodicity and the symmetry that the load leaves. It is an upper bound for a crystal with no defects, and real ones usually fail far below it.", "method": "r²SCAN+rVV10, rev-vdW-DF2 and optB88-vdW each relaxed the crystal and followed its own path, in VASP 6.6.1 (a patched build), in a cell of 4 atoms with 4,000 k-points and Gaussian smearing of 0.1 eV. All values are from plane waves to 600 eV and the PAW datasets B_GW and N_GW_new. Stresses were corrected for the basis's Pulay stress. An optimiser of ours relaxed whatever the load's symmetry leaves free, until what was left should change the stress by about 1% or 0.02 GPa, though a point, even the peak, can be some 6% high where the crystal is about to give way. The highest point was then nudged, within that symmetry, and relaxed again more tightly. A fall of under 2% or 0.03 GPa isn't counted as a peak. The peak is the highest calculated point, so its strain can be off by half a step, and its stress can be about 2% low. The runs had no spin. r²SCAN+rVV10's path was tested near its highest stress, and further back if it was unstable there. The test took the phonons by finite displacements (Phonopy), at the 8 wavevectors of a supercell of 32 atoms with 96 k-points, and long waves in every direction from the elastic constants under that stress. It misses instabilities at other wavevectors, and any that has healed by that strain. Wavevectors are in the conventional cell's reciprocal vectors. Gaps are those on the k-mesh. There is no spin–orbit coupling, zero-point motion or temperature.", "known_errors": "On the cases calculated so far, the main method missed its check against published measurements, most of them taken from abstracts or at second hand: a crystal's lowest limit in shear differed from the stress at an indenter's first pop-in by 38% (1.9 GPa) at the median of 22 crystals, and was the higher in 12, and the order was right in 83% of the pairs whose measurements differ by over 30%. In a sample of cases, a finer k-mesh with less smearing moved most peaks by under 1%, but several metals' by up to 7%. Where a curve pauses, the mesh can also decide whether that pause counts as the first peak, and so change the value severalfold. Single points in a second code, our DFT code, on the same structures gave most peak stresses within 2%, and all over 1 GPa within 6%. ", "peak_stress_GPa": {"r2SCAN+rVV10": 0.41, "rev-vdW-DF2": 0.36, "optB88-vdW": 0.36}, "agreement": "The methods span 0.05 GPa, or 13% of their mean size.", "strain_at_the_peak_percent": {"r2SCAN+rVV10": 10.5, "rev-vdW-DF2": 10.5, "optB88-vdW": 11.5}, "how_the_path_ends": {"r2SCAN+rVV10, rev-vdW-DF2 and optB88-vdW": "The stress passes through a smooth peak."}, "earlier_instability": "In r²SCAN+rVV10 no tested phonon or long wave is clearly unstable at a strain of 8.8%, where the stress is 97% of its highest.", "peak_stress_over_modulus_under_this_load_r2SCAN+rVV10": 0.066, "unstrained_crystal": {"space_group": "P6_3/mmc (194)", "conventional_cell_to_which_the_indices_refer": {"r2SCAN+rVV10": {"a_ang": 2.499, "c_ang": 6.526, "gamma": 120.0}, "rev-vdW-DF2": {"a_ang": 2.511, "c_ang": 6.542, "gamma": 120.0}, "optB88-vdW": {"a_ang": 2.511, "c_ang": 6.591, "gamma": 120.0}}, "modulus_under_this_load_from_the_elastic_constants_r2SCAN+rVV10_GPa": 6.2, "the_same_from_a_parabola_through_the_path's_first_three_points_r2SCAN+rVV10_GPa": 6.4, "structure_r2SCAN+rVV10": {"cell_ang": [[2.499, 0.0, 0.0], [-1.25, 2.164, 0.0], [0.0, 0.0, 6.526]], "atoms_ang": ["B 0.000 1.443 1.632", "B 1.250 0.721 4.895", "N 0.000 1.443 4.895", "N 1.250 0.721 1.632"]}}, "path_r2SCAN+rVV10": {"columns": ["strain_percent", "stress_GPa", "energy_meV_per_atom", "volume_change_percent", "strain_along_z_percent", "the_B–N_bond_that_stretches_most_ang", "space_between_layers_ang", "gap_eV"], "rows": ["0.0 | 0.0 | 0.0 | 0.0 | 0.0 | 1.443 | 3.263 | 4.77", "1.4 | 0.09 | 0.0 | 0.0 | 0.0 | 1.443 | 3.263 | 4.77", "3.5 | 0.21 | 0.2 | 0.1 | 0.1 | 1.443 | 3.267 | 4.74", "7.0 | 0.35 | 0.8 | 0.4 | 0.4 | 1.443 | 3.275 | 4.68", "8.8 | 0.4 | 1.1 | 0.5 | 0.5 | 1.443 | 3.281 | 4.65", "10.5 | 0.41 | 1.5 | 0.7 | 0.7 | 1.443 | 3.287 | 4.62", "12.2 | 0.4 | 1.9 | 0.9 | 0.9 | 1.443 | 3.293 | 4.59", "14.0 | 0.36 | 2.3 | 1.1 | 1.1 | 1.443 | 3.3 | 4.56"]}, "tests_of_stability_r2SCAN+rVV10": {"columns": ["strain_percent", "lowest_phonon", "stiffness_of_the_softest_long_wave_GPa"], "rows": ["8.8 | 1.19 THz at Γ | 1.6"]}, "path_rev-vdW-DF2_strain_percent_and_stress_GPa": "0.0 0.0; 1.4 0.08; 3.5 0.18; 7.0 0.32; 8.8 0.35; 10.5 0.36; 12.2 0.36; 14.0 0.32", "path_optB88-vdW_strain_percent_and_stress_GPa": "0.0 0.0; 1.4 0.07; 3.5 0.18; 7.0 0.31; 8.8 0.34; 10.5 0.35; 11.5 0.36; 12.2 0.35; 13.1 0.35; 14.0 0.33; 17.5 0.24", "at_the_highest_stress_r2SCAN+rVV10": {"space_group": "C2/c (15)", "stresses_xx_yy_zz_yz_xz_xy_GPa_tension_positive": [0.0, 0.0, 0.0, 0.0, 0.41, 0.0], "bonds_in_the_cell_with_their_lengths_unstrained_and_here_ang": ["6 B–N: 1.44 to 1.44"], "structure": {"cell_ang": [[2.498, 0.0, 0.0], [-1.249, 2.164, 0.0], [0.685, 0.0, 6.573]], "atoms_ang": ["B 0.171 1.389 1.643", "B 1.763 0.775 4.930", "N 0.514 1.497 4.930", "N 1.421 0.667 1.643"]}}, "run_times": ["r²SCAN+rVV10 relaxation of the crystal, in VASP (4 atoms): 187 s on 16 vCPUs (AMD EPYC).", "r²SCAN+rVV10 relaxations along the path, in VASP, 2 runs (4 atoms): 175 to 1,380 s each on 16 vCPUs (AMD EPYC, Intel Xeon).", "r²SCAN+rVV10 phonons and stiffness of the unstrained crystal, in VASP (32 atoms): 590 s on 32 vCPUs (AMD EPYC).", "r²SCAN+rVV10 phonons and stiffness of the strained crystal, in VASP (32 atoms): 1,852 s on 32 vCPUs (AMD EPYC).", "rev-vdW-DF2 relaxation of the crystal, in VASP (4 atoms): 55 s on 16 vCPUs (Intel Xeon).", "rev-vdW-DF2 relaxations along the path, in VASP (4 atoms): 779 s on 16 vCPUs (Intel Xeon).", "optB88-vdW relaxation of the crystal, in VASP (4 atoms): 56 s on 16 vCPUs (AMD EPYC).", "optB88-vdW relaxations along the path, in VASP (4 atoms): 727 s on 16 vCPUs (AMD EPYC)."]}